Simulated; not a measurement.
{"material": "P4/nmm ZrSiSe(001) on I-42m Cu₂CdSnTe₄(103)", "family": "metals on semiconductors and insulators", "design": {"substrate": "Cu2CdSnTe4", "film": "ZrSiSe", "fit": 1}, "method": "One abrupt interface between two stoichiometric slabs in vacuum, at 0 K, with the film strained to the substrate. Indices are on the axes of each space group's standard setting. Each crystal was relaxed beforehand in r²SCAN+rVV10 in VASP. The learned potential PET-MAD ranked its faces and endings, and with D3 chose the arrangement, and but for magnetic metals and some other magnets set the film's thinning and inner displacements and each slab's far face, which DFT holds as they are. r²SCAN+rVV10 in our DFT code (PAW, 480 eV, dipole correction) relaxed up to 6 Å on each side of the interface, and the same atoms of each slab alone, for up to three pairs of endings. The values are those of the pair with the highest work of separation less the cost of its two cuts, which is the potential's less what the bare slabs gain in DFT. Band edges are those of the unstrained bulk crystals in HSE06, plus any spin–orbit shift from r²SCAN in VASP, lined up by the atoms' potentials in each slab's middle, and followed to the interface along any field there.", "check_against_measurements": {"summary": "The barriers were compared with published measurements on 249 pairs, whatever face was measured and with a pair's two barriers related by its measured gap, and were 0.45 eV off for electrons and 0.53 for holes (root mean square), with the largest misses on wide gaps. Their differences between two substrates under one metal beat predicting none, though for electrons only narrowly without the gaps of over 5 eV, but those between two metals on one substrate didn't: they were 0.44 eV off against 0.38, though 70% of those measured at 0.2 eV or more had the right sign. The works were compared with those of 62 pairs, mostly from liquid drops on ceramics or glass and then raised by 28% (the median by which the solid metals' calculated surface energies exceed their liquids' measured surface tensions), and were 0.76 J/m² too high on average, most of all on nitrides, SiC and diamond, and their differences were worse than predicting none (1.04 against 0.54 J/m²). The dipole is unchecked. Where two metals' barriers were calculated to differ by 0.65 eV or more, the measured difference was typically a third of that, so a ranking of metals is the calculation's, and may not hold in real contacts. The 25 electron barriers that were calculated at 0.6 eV or less, with 1.5 eV or more for holes, were 0.5 eV too low on average. About a fifth of the library was added after this comparison: most of its magnets, ordered alloys and semimetals, every crystal of over 24 atoms, and those with Pr, Nd or a noble gas. Eleven electron barriers with those metals, seven of them Cr's, were then 0.77 eV off, or 0.43 without Cr on BN, which was 2.2 eV too low. Three more were stopped unfinished.", "properties": {"electron barrier": {"bar": "missed, with an error in a change of substrate of 0.63 eV, against a bar of 0.40 and 1.31 for predicting no change", "least_change_taken_as_resolved": "0.65 eV"}, "hole barrier": {"bar": "missed, with an error in a change of substrate of 0.80 eV, against a bar of 0.40 and 1.71 for predicting no change", "least_change_taken_as_resolved": "0.8 eV"}}, "failed": {"a barrier's change between two metals on one substrate": "an error of 0.44 eV, against a bar of 0.40 and 0.38 for predicting no change", "work of separation": "an error in a change of 1.04 J/m², against a bar of 0.45 and 0.54 for predicting no change"}}, "known_limit": "Against measurements of liquid metals on crystals with a gap, this method's works of separation did worse than predicting no change. They are those of ideal, clean faces, and can be many times the measured ones, above all on diamond, SiC and nitrides. Our DFT code often warns that a k-mesh, which is shifted off Γ, lacks the crystal's symmetry. For 107 bulk crystals with that warning, the HSE06 gaps were within 0.1 eV of VASP's. Its effect on the slabs is untested.", "warnings": ["Spin–orbit coupling may close or invert Cu₂CdSnTe₄'s gap, which these edges don't allow for, so they may be out by a few tenths of an eV.", "Nothing tests how far the two crystals would react in time, or whether this interface could be grown. Other faces, endings or oxygen contents can give very different values."], "caution": "Some of these results are doubtful; see the notes after them.", "substrate": {"formula": "Cu2CdSnTe4", "space_group": "I-42m", "lattice_lengths_A": [6.214, 6.214, 12.35], "face": "(103)", "cells_in_the_ending": 1, "outer_planes_before_relaxing": "CuTe, Cd at 0.9 Å, CuTe at 1.6 Å, Te at 2.0 Å", "on_the_relaxed_bare_face": "each element's outermost atom lies at a depth of 0.0 Å for Te, 0.9 Å for Cu, 1.2 Å for Cd and 2.3 Å for Sn", "hse06_gap_eV": 0.51, "r2scan_rvv10_gap_without_spin_orbit_coupling_eV": 0.17, "spin_orbit_coupling_included": true, "bare_ionisation_energy_eV": 4.92, "bare_electron_affinity_eV": 4.4}, "film": {"formula": "ZrSiSe", "space_group": "P4/nmm", "lattice_lengths_A": [3.61, 3.61, 8.538], "face": "(001)", "cells_in_the_ending": 1, "outer_planes_before_relaxing": "Se, Zr at 1.0 Å", "on_the_relaxed_bare_face": "each element's outermost atom lies at a depth of 0.0 Å for Se, 1.2 Å for Zr and 3.3 Å for Si", "note": "The lattice lengths are the unstrained crystal's, and the bare levels the strained film's.", "bare_work_function_eV": 4.9}, "fit": "11 cells of ZrSiSe(001) on 2 of Cu₂CdSnTe₄(103), with [130] along [3-1-1], in 138.9 Å² and 244 atoms; the film is strained by +1.7% and −4.7% in the plane and +2.4% along its normal", "values": {"electron_barrier_eV": 0.37, "hole_barrier_eV": 0.14, "work_of_separation_J_per_m2": 0.24, "shortest_distance_across_A": 2.41, "interface_dipole_eV": 0.13}, "standard_errors": {"electron_barrier_eV": 0.2, "hole_barrier_eV": 0.2, "interface_dipole_eV": 0.21, "shortest_distance_across_A": 0.33}, "definitions": {"electron_barrier_eV": "The substrate's conduction edge less the Fermi level.", "hole_barrier_eV": "The Fermi level less the substrate's valence edge.", "work_of_separation_J_per_m2": "The energy to part the interface into two relaxed slabs, with the film still strained.", "shortest_distance_across_A": "The shortest distance between an atom of the substrate and one of the film.", "interface_dipole_eV": "How far joining raises the film's levels against the substrate's, from where a common vacuum level puts them.", "standard_errors": "Rough allowances for tied endings, a field in a slab, charge in r²SCAN's bands or a semimetal's gap on the k-mesh. They aren't statistical, and leave out the method's own error."}, "search": ["the learned potential PET-MAD, with D3's dispersion, relaxed 32 placings of 2 pairs of endings, and has a work of separation of 0.27 J/m² for this one", "Cu₂CdSnTe₄ ends, before relaxing and in one cell of its face, in CuTe, Cd at 0.9 Å, CuTe at 1.6 Å, Te at 2.0 Å", "ZrSiSe ends, before relaxing and in one cell of its face, in Se, Zr at 1.0 Å"], "other_endings": ["in the same DFT with Cu₂CdSnTe₄ ending in Te, Sn at 0.6 Å, CuTe at 1.3 Å, Te at 1.7 Å, which ranks 0.00 J/m² behind: electron barrier 0.40 eV, hole barrier 0.11 eV, dipole −0.01 eV and work of separation 0.23 J/m², with a bare ionisation energy of 5.02 eV for Cu₂CdSnTe₄ and Se–Sn nearest across (its joined cell's furthest atom, of Cu, moved 0.83 Å; less sure, for charge in r²SCAN's own bands)", "another pair of endings ties with the first, in this ranking or in the potential's alone, so its values could have come first"], "bonding": "shortest distance across 2.41 Å (Se–Cu, the film's atom first); contacts within 1.17 times their covalent radii and 0.7 Å of both atoms' shortest: Se–Cu 2.2 per nm² at 2.41–2.55 Å", "structure": {"cell_A": [[3.107, 11.181, 0.0], [-12.427, 0.0, 0.0], [0.0, 0.0, 56.0]], "symbols": "Te Sn Te Cu Te Cd Te Cu Te Sn Te Cu Te Cd Te Cu Te Sn Te Cu Te Cd Te Cu Te Sn Te Cu Te Cd Te Cu Te Sn Te Cu Te Cd Te Cu Te Sn Te Cu Te Cd Te Cu Te Sn Te Cu Te Cd Te Cu Te Sn Te Cu Te Cd Te Cu Te Sn Te Cu Te Cd Te Cu Te Sn Te Cu Te Cd Te Cu Te Sn Te Cu Te Cd Te Cu Te Sn Te Cu Te Cd Te Cu Te Sn Te Cu Te Cd Te Cu Te Sn Te Cu Te Cd Te Cu Se Zr Si Si Zr Se Se Zr Si Si Zr Se Se Zr Si Si Zr Se Se Zr Si Si Zr Se Se Zr Si Si Zr Se Se Zr Si Si Zr Se Se Zr Si Si Zr Se Se Zr Si Si Zr Se Se Zr Si Si Zr Se Se Zr Si Si Zr Se Se Zr Si Si Zr Se Se Zr Si Si Zr Se Se Zr Si Si Zr Se Se Zr Si Si Zr Se Se Zr Si Si Zr Se Se Zr Si Si Zr Se Se Zr Si Si Zr Se Se Zr Si Si Zr Se Se Zr Si Si Zr Se Se Zr Si Si Zr Se Se Zr Si Si Zr Se Se Zr Si Si Zr Se", "substrate_atoms": 112, "positions_from_the_learned_potential_A": [[-4.74, 2.06, 7.39], [-2.6, 11.1, 8.64], [-7.64, 8.7, 8.31], [-2.69, 6.88, 9.5], [-1.39, 4.77, 9.04], [-3.08, 2.61, 9.61], [-1.63, 0.19, 10.33], [-6.36, 9.34, 10.46], [-4.74, 7.33, 10.86], [-6.21, 5.02, 11.41], [-4.64, 2.79, 12.0], [-6.22, 0.77, 12.26], [-7.77, 9.92, 12.54], [-3.11, 7.64, 13.13], [-1.54, 5.37, 13.73], [-3.11, 3.35, 13.99], [-1.57, 1.3, 14.24], [-6.21, 10.23, 14.85], [-4.67, 7.98, 15.46], [-6.21, 5.94, 15.7], [-4.65, 3.92, 15.97], [-6.21, 1.64, 16.56], [-7.75, 10.55, 17.16], [-3.11, 8.53, 17.42], [-7.78, 6.48, 17.67], [-3.11, 4.23, 18.28], [-1.57, 1.98, 18.89], [-6.21, 11.12, 19.14], [-4.65, 9.1, 19.4], [-6.21, 6.82, 19.99], [-4.65, 4.55, 20.59], [-6.21, 2.53, 20.85], [-4.67, 0.48, 21.1], [-3.11, 9.41, 21.71], [-7.78, 7.16, 22.32], [-3.11, 5.12, 22.57], [-1.54, 3.09, 22.83], [-3.11, 0.82, 23.43], [-4.65, 9.73, 24.02], [-6.21, 7.71, 24.28], [-4.67, 5.66, 24.53], [-6.21, 3.41, 25.14], [-4.66, 1.17, 25.73], [-3.12, 10.34, 26.0], [-7.77, 8.25, 26.23], [-3.13, 6.01, 26.93], [-1.59, 3.69, 27.41], [-3.25, 1.72, 27.8], [-4.81, 10.97, 27.83], [-6.02, 8.5, 28.41], [-4.59, 6.28, 29.38], [-5.77, 4.05, 28.95], [-4.17, 2.49, 30.03], [-5.84, 0.43, 29.56], [-7.58, 8.93, 30.59], [-3.41, 7.45, 31.39], [-10.96, 2.06, 7.39], [-8.81, 11.1, 8.64], [-1.43, 8.7, 8.31], [-8.91, 6.88, 9.5], [-7.6, 4.77, 9.04], [-9.29, 2.61, 9.61], [-7.85, 0.19, 10.33], [-0.14, 9.34, 10.46], [1.47, 7.33, 10.86], [-0.0, 5.02, 11.41], [-10.86, 2.79, 12.0], [-0.01, 0.77, 12.26], [-1.56, 9.92, 12.54], [-9.32, 7.64, 13.13], [-7.75, 5.37, 13.73], [-9.32, 3.35, 13.99], [-7.78, 1.3, 14.24], [0.0, 10.23, 14.85], [1.54, 7.98, 15.46], [0.0, 5.94, 15.7], [-10.86, 3.92, 15.97], [0.0, 1.64, 16.56], [-1.54, 10.55, 17.16], [-9.32, 8.53, 17.42], [-1.57, 6.48, 17.67], [-9.32, 4.23, 18.28], [-7.78, 1.98, 18.89], [0.0, 11.12, 19.14], [1.57, 9.1, 19.4], [-0.0, 6.82, 19.99], [-10.86, 4.55, 20.59], [-0.0, 2.53, 20.85], [-10.89, 0.48, 21.1], [-9.32, 9.41, 21.71], [-1.57, 7.16, 22.32], [-9.32, 5.12, 22.57], [-7.75, 3.09, 22.83], [-9.32, 0.82, 23.43], [1.57, 9.73, 24.02], [0.0, 7.71, 24.28], [1.54, 5.66, 24.53], [0.0, 3.41, 25.14], [-10.89, 1.18, 25.75], [-9.33, 10.31, 26.02], [-1.58, 8.27, 26.21], [-9.38, 6.03, 26.93], [-7.78, 3.73, 27.46], [-9.56, 1.84, 27.86], [1.49, 10.87, 27.96], [-0.03, 8.57, 28.51], [1.4, 6.28, 29.27], [0.38, 3.93, 28.94], [-10.52, 2.42, 30.15], [-11.9, 0.13, 29.72], [-1.76, 9.19, 30.53], [-9.53, 7.4, 30.92], [-3.39, 1.08, 48.61], [-0.99, 1.59, 47.44], [-1.97, 0.07, 45.3], [-2.4, 2.61, 45.28], [-3.39, 1.08, 43.13], [-0.99, 1.59, 42.05], [-3.39, 1.09, 39.8], [-0.99, 1.59, 38.72], [-1.97, 0.07, 36.58], [-2.4, 2.61, 36.55], [-3.39, 1.08, 34.42], [-0.99, 1.59, 33.22], [-6.21, 3.12, 48.61], [-3.81, 3.63, 47.44], [-4.8, 2.1, 45.3], [-5.22, 4.64, 45.28], [-6.21, 3.12, 43.13], [-3.81, 3.63, 42.05], [-6.21, 3.12, 39.8], [-3.81, 3.63, 38.72], [-4.8, 2.1, 36.58], [-5.23, 4.64, 36.56], [-6.21, 3.12, 34.42], [-3.81, 3.64, 33.3], [-4.24, 6.17, 48.61], [-1.83, 6.67, 47.44], [-2.82, 5.15, 45.3], [-3.25, 7.69, 45.28], [-4.23, 6.17, 43.13], [-1.83, 6.68, 42.05], [-4.23, 6.17, 39.8], [-1.83, 6.68, 38.72], [-2.83, 5.15, 36.57], [-3.25, 7.69, 36.54], [-4.26, 6.16, 34.41], [-1.87, 6.62, 33.22], [-2.26, 9.22, 48.61], [0.14, 9.72, 47.44], [-0.84, 8.2, 45.3], [-1.27, 10.74, 45.28], [-2.26, 9.22, 43.13], [0.14, 9.72, 42.05], [-2.26, 9.22, 39.8], [0.14, 9.72, 38.72], [-0.85, 8.2, 36.58], [-1.27, 10.74, 36.55], [-2.25, 9.22, 34.42], [0.19, 9.73, 33.32], [-11.01, 2.1, 48.61], [-8.61, 2.61, 47.44], [-9.6, 1.08, 45.3], [-10.02, 3.63, 45.28], [-11.01, 2.1, 43.13], [-8.61, 2.61, 42.05], [-11.01, 2.1, 39.8], [-8.61, 2.61, 38.72], [-9.6, 1.09, 36.58], [-10.03, 3.63, 36.56], [-11.02, 2.12, 34.42], [-8.6, 2.61, 33.27], [-9.04, 5.15, 48.61], [-6.64, 5.66, 47.44], [-7.62, 4.13, 45.3], [-8.05, 6.68, 45.28], [-9.03, 5.15, 43.13], [-6.63, 5.66, 42.05], [-9.04, 5.15, 39.8], [-6.63, 5.66, 38.72], [-7.62, 4.13, 36.58], [-8.05, 6.67, 36.54], [-9.04, 5.12, 34.42], [-6.65, 5.66, 33.22], [-7.06, 8.2, 48.61], [-4.66, 8.71, 47.44], [-5.65, 7.18, 45.3], [-6.07, 9.72, 45.28], [-7.06, 8.2, 43.13], [-4.66, 8.71, 42.05], [-7.06, 8.2, 39.8], [-4.66, 8.71, 38.72], [-5.65, 7.18, 36.57], [-6.07, 9.72, 36.54], [-7.05, 8.19, 34.41], [-4.65, 8.69, 33.2], [-8.19, 0.07, 48.61], [-5.79, 0.58, 47.44], [-3.67, 10.23, 45.3], [-7.2, 1.59, 45.28], [-8.19, 0.07, 43.13], [-5.79, 0.58, 42.05], [-8.19, 0.07, 39.8], [-5.79, 0.58, 38.72], [-3.67, 10.23, 36.57], [-7.2, 1.6, 36.55], [-8.18, 0.09, 34.42], [-5.79, 0.58, 33.24], [-1.41, 4.13, 48.61], [0.99, 4.64, 47.44], [0.0, 3.12, 45.3], [-0.42, 5.66, 45.28], [-1.41, 4.13, 43.13], [0.99, 4.64, 42.05], [-1.41, 4.13, 39.8], [0.99, 4.64, 38.72], [0.0, 3.12, 36.58], [-0.43, 5.65, 36.55], [-1.41, 4.11, 34.41], [0.98, 4.66, 33.24], [0.57, 7.18, 48.61], [-9.46, 7.69, 47.44], [-10.45, 6.17, 45.3], [1.56, 8.71, 45.28], [0.57, 7.18, 43.13], [-9.46, 7.69, 42.05], [0.57, 7.18, 39.8], [-9.46, 7.69, 38.72], [-10.45, 6.17, 36.57], [1.56, 8.71, 36.55], [0.53, 7.18, 34.43], [-9.51, 7.66, 33.3], [2.54, 10.23, 48.61], [-7.48, 10.74, 47.44], [-8.47, 9.22, 45.3], [-12.0, 0.58, 45.28], [2.55, 10.23, 43.13], [-7.48, 10.74, 42.05], [2.54, 10.23, 39.8], [-7.48, 10.74, 38.72], [-8.47, 9.21, 36.57], [-12.0, 0.59, 36.56], [2.55, 10.27, 34.44], [-7.48, 10.79, 33.34]], "relaxed_positions_A": [[-4.74, 2.06, 7.39], [-2.6, 11.1, 8.64], [-7.64, 8.7, 8.31], [-2.69, 6.88, 9.5], [-1.39, 4.77, 9.04], [-3.08, 2.61, 9.61], [-1.63, 0.19, 10.33], [-6.36, 9.34, 10.46], [-4.74, 7.33, 10.86], [-6.21, 5.02, 11.41], [-4.64, 2.79, 12.0], [-6.22, 0.77, 12.26], [-7.77, 9.92, 12.54], [-3.11, 7.64, 13.13], [-1.54, 5.37, 13.73], [-3.11, 3.35, 13.99], [-1.57, 1.3, 14.24], [-6.21, 10.23, 14.85], [-4.67, 7.98, 15.46], [-6.21, 5.94, 15.7], [-4.65, 3.92, 15.97], [-6.21, 1.64, 16.56], [-7.75, 10.55, 17.16], [-3.11, 8.53, 17.42], [-7.78, 6.48, 17.67], [-3.11, 4.23, 18.28], [-1.57, 1.98, 18.89], [-6.21, 11.12, 19.14], [-4.65, 9.1, 19.4], [-6.21, 6.82, 19.99], [-4.65, 4.55, 20.59], [-6.21, 2.53, 20.85], [-4.67, 0.48, 21.1], [-3.11, 9.41, 21.71], [-7.78, 7.16, 22.32], [-3.11, 5.12, 22.57], [-1.54, 3.09, 22.83], [-3.11, 0.82, 23.43], [-4.65, 9.73, 24.02], [-6.21, 7.71, 24.28], [-4.67, 5.66, 24.53], [-6.21, 3.41, 25.14], [-4.67, 1.17, 25.73], [-3.11, 10.32, 25.98], [-7.77, 8.24, 26.23], [-3.12, 6.0, 26.93], [-1.59, 3.66, 27.41], [-3.25, 1.7, 27.79], [-4.82, 10.97, 27.79], [-6.02, 8.5, 28.4], [-4.6, 6.26, 29.38], [-5.79, 4.07, 28.95], [-4.2, 2.48, 30.01], [-5.84, 0.43, 29.47], [-7.58, 8.93, 30.59], [-3.4, 7.46, 31.36], [-10.96, 2.06, 7.39], [-8.81, 11.1, 8.64], [-1.43, 8.7, 8.31], [-8.91, 6.88, 9.5], [-7.6, 4.77, 9.04], [-9.29, 2.61, 9.61], [-7.85, 0.19, 10.33], [-0.14, 9.34, 10.46], [1.47, 7.33, 10.86], [-0.0, 5.02, 11.41], [-10.86, 2.79, 12.0], [-0.01, 0.77, 12.26], [-1.56, 9.92, 12.54], [-9.32, 7.64, 13.13], [-7.75, 5.37, 13.73], [-9.32, 3.35, 13.99], [-7.78, 1.3, 14.24], [0.0, 10.23, 14.85], [1.54, 7.98, 15.46], [0.0, 5.94, 15.7], [-10.86, 3.92, 15.97], [0.0, 1.64, 16.56], [-1.54, 10.55, 17.16], [-9.32, 8.53, 17.42], [-1.57, 6.48, 17.67], [-9.32, 4.23, 18.28], [-7.78, 1.98, 18.89], [0.0, 11.12, 19.14], [1.57, 9.1, 19.4], [0.0, 6.82, 19.99], [-10.86, 4.55, 20.59], [0.0, 2.53, 20.85], [-10.89, 0.48, 21.1], [-9.32, 9.41, 21.71], [-1.57, 7.16, 22.32], [-9.32, 5.12, 22.57], [-7.75, 3.09, 22.83], [-9.32, 0.82, 23.43], [1.57, 9.73, 24.02], [0.0, 7.71, 24.28], [1.54, 5.66, 24.53], [0.0, 3.41, 25.14], [-10.9, 1.18, 25.75], [-9.32, 10.3, 26.01], [-1.57, 8.27, 26.22], [-9.38, 6.01, 26.94], [-7.78, 3.71, 27.47], [-9.55, 1.82, 27.85], [1.48, 10.87, 27.93], [-0.02, 8.57, 28.52], [1.39, 6.25, 29.27], [0.36, 3.94, 28.94], [-10.55, 2.4, 30.12], [-11.9, 0.11, 29.67], [-1.78, 9.23, 30.53], [-9.54, 7.41, 30.88], [-3.39, 1.09, 48.63], [-0.99, 1.59, 47.46], [-1.97, 0.07, 45.32], [-2.4, 2.61, 45.3], [-3.38, 1.08, 43.15], [-0.98, 1.59, 42.07], [-3.39, 1.09, 39.82], [-0.99, 1.59, 38.74], [-1.97, 0.07, 36.59], [-2.4, 2.61, 36.57], [-3.38, 1.08, 34.42], [-0.99, 1.59, 33.24], [-6.21, 3.12, 48.63], [-3.81, 3.63, 47.46], [-4.8, 2.1, 45.32], [-5.22, 4.64, 45.3], [-6.21, 3.12, 43.15], [-3.81, 3.63, 42.07], [-6.21, 3.12, 39.82], [-3.81, 3.63, 38.74], [-4.8, 2.1, 36.59], [-5.22, 4.64, 36.57], [-6.2, 3.12, 34.43], [-3.81, 3.64, 33.3], [-4.24, 6.17, 48.63], [-1.83, 6.67, 47.46], [-2.82, 5.15, 45.32], [-3.24, 7.69, 45.3], [-4.23, 6.17, 43.15], [-1.83, 6.68, 42.07], [-4.23, 6.17, 39.82], [-1.83, 6.68, 38.74], [-2.82, 5.15, 36.58], [-3.25, 7.69, 36.56], [-4.25, 6.16, 34.41], [-1.86, 6.63, 33.21], [-2.26, 9.22, 48.63], [0.14, 9.72, 47.46], [-0.84, 8.2, 45.32], [-1.27, 10.74, 45.3], [-2.26, 9.22, 43.15], [0.15, 9.73, 42.07], [-2.26, 9.22, 39.82], [0.14, 9.72, 38.74], [-0.85, 8.2, 36.58], [-1.27, 10.74, 36.56], [-2.25, 9.22, 34.4], [0.2, 9.73, 33.32], [-11.01, 2.1, 48.63], [-8.61, 2.61, 47.46], [-9.6, 1.08, 45.32], [-10.02, 3.63, 45.3], [-11.01, 2.1, 43.15], [-8.61, 2.61, 42.07], [-11.01, 2.1, 39.82], [-8.61, 2.61, 38.74], [-9.6, 1.09, 36.59], [-10.02, 3.63, 36.57], [-11.01, 2.12, 34.42], [-8.59, 2.61, 33.28], [-9.04, 5.15, 48.63], [-6.64, 5.66, 47.46], [-7.62, 4.13, 45.32], [-8.05, 6.68, 45.3], [-9.03, 5.15, 43.15], [-6.63, 5.66, 42.07], [-9.03, 5.15, 39.82], [-6.63, 5.66, 38.74], [-7.62, 4.14, 36.59], [-8.05, 6.68, 36.56], [-9.04, 5.13, 34.42], [-6.65, 5.66, 33.22], [-7.06, 8.2, 48.63], [-4.66, 8.71, 47.46], [-5.64, 7.18, 45.32], [-6.07, 9.73, 45.3], [-7.06, 8.2, 43.15], [-4.66, 8.71, 42.07], [-7.06, 8.2, 39.82], [-4.66, 8.71, 38.74], [-5.65, 7.19, 36.58], [-6.06, 9.72, 36.56], [-7.06, 8.19, 34.4], [-4.65, 8.68, 33.19], [-8.19, 0.07, 48.63], [-5.79, 0.58, 47.46], [-3.67, 10.23, 45.32], [-7.2, 1.59, 45.3], [-8.19, 0.07, 43.15], [-5.79, 0.58, 42.07], [-8.19, 0.07, 39.82], [-5.79, 0.58, 38.74], [-3.66, 10.23, 36.58], [-7.2, 1.6, 36.57], [-8.17, 0.08, 34.43], [-5.79, 0.58, 33.24], [-1.41, 4.13, 48.63], [0.99, 4.64, 47.46], [0.0, 3.12, 45.32], [-0.42, 5.66, 45.3], [-1.41, 4.13, 43.15], [0.99, 4.64, 42.07], [-1.41, 4.13, 39.82], [0.99, 4.64, 38.74], [0.0, 3.12, 36.59], [-0.43, 5.66, 36.56], [-1.41, 4.12, 34.42], [0.99, 4.65, 33.24], [0.57, 7.18, 48.63], [-9.46, 7.69, 47.46], [-10.45, 6.17, 45.32], [1.56, 8.71, 45.3], [0.57, 7.18, 43.15], [-9.46, 7.69, 42.07], [0.57, 7.18, 39.82], [-9.46, 7.69, 38.74], [-10.45, 6.17, 36.58], [1.56, 8.71, 36.57], [0.54, 7.18, 34.43], [-9.5, 7.66, 33.28], [2.54, 10.23, 48.63], [-7.48, 10.74, 47.46], [-8.47, 9.22, 45.32], [-12.0, 0.58, 45.3], [2.55, 10.23, 43.15], [-7.48, 10.74, 42.07], [2.55, 10.23, 39.82], [-7.48, 10.74, 38.74], [-8.46, 9.21, 36.59], [-12.0, 0.59, 36.57], [2.55, 10.26, 34.45], [-7.48, 10.79, 33.34]], "largest_force_eV_per_A": 0.031}, "notes_on_the_results": {"warnings": ["The Fermi level has reached r²SCAN's own valence band, whose carriers hold it back, so the barriers are less sure. The edges are read just behind the relaxed atoms.", "ZrSiSe has few states at its Fermi level, which its faces, strain or doping can therefore move, and it's calculated without spin–orbit coupling.", "Alone, the slab of Cu₂CdSnTe₄ has rearranged, moving an atom of Cu by 1.3 Å. Its bare levels are that slab's, and the work is measured against it."]}, "run_times": ["structure search with the learned potential PET-MAD and D3 (244 atoms): 409 s on 16 vCPUs (AMD EPYC).", "r²SCAN+rVV10 potentials and edges of a bulk crystal in our DFT code (8 atoms): 8 s on 16 vCPUs (AMD EPYC).", "HSE06 band edges of a bulk crystal in our DFT code (8 atoms): 22 s on 16 vCPUs (Intel Xeon).", "r²SCAN+rVV10 relaxation of a slab in our DFT code, 5 runs (112 to 244 atoms): 225 to 2,313 s each on 16 vCPUs (Intel Xeon).", "r²SCAN+rVV10 single point of a slab in our DFT code, 2 runs (244 atoms): 484 to 516 s each on 60 vCPUs (Intel Xeon).", "r²SCAN+rVV10 single point of a slab in our DFT code, 3 runs (112 to 132 atoms): 191 to 271 s each on 16 vCPUs (Intel Xeon)."]}